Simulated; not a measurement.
{"formula": "Ir2In2B", "space_group": "Immm", "property": "orbital make-up of the electronic states", "method": {"name": "r²SCAN, with Löwdin's projections of the states", "program": "our DFT code", "known_error": "In our tests on 61 crystals, our DFT code and VASP agreed within 0.05 eV on a centre and 1 point on a share nine times in ten, but another choice of orbitals often changes a share by 10 to 60% of itself, and typically moves a centre by 0.1 eV, or by 0.3 for an early metal's d and 0.7 for a metal's p."}, "notes": ["Our DFT code projects the states on free atoms' orbitals, made orthogonal by Löwdin's method, and our own script averages over energy, so counts and shares are approximate.", "A shell's centre is the mean energy of the middle 80% of its filled states, over all its element's atoms, and its marks are the means around their 10% and 90% points. Its count includes its share of the bonds, so a formally empty shell has one too.", "Energies are from the Fermi level, and states are counted down to −12 eV, or −17 for In 5s, In 5p and B 2p. A shell may have gaps between its marks, so its centre is a mean and needn't be a level. Weight in a distant band can pull a mark far out, and the centre too.", "Densities of states are of both spins, and are converged to about 5%, except beside narrow peaks and in dips. Those at the Fermi level are averaged over about 0.1 eV, so beside a steep edge they take in its tail.", "The rest of the states lies in shells that aren't named, such as most elements' outer s, or in no orbital, as between the atoms. Most metals' empty p shells aren't projected on, so their neighbours' counts and shares take in part of that weight.", "These states are calculated without spin–orbit coupling, which would split In 5p and Ir 5d."], "structure": {"cell": {"a": 3.318, "b": 5.597, "c": 8.583}, "sites": [["Ir", "4g", 0, 0.2365, 0], ["In", "4i", 0, 0, 0.2963], ["B", "2b", 0, 0.5, 0.5]], "relaxed_in": "r²SCAN", "starting_structure": "a guess, made by putting other elements into another crystal's structure, and relaxing or resizing it with learned potentials"}, "values": {"filled_shells": {"Ir 5d": {"electrons_per_atom": 8.0, "centre_eV": -3.52, "lower_mark_eV": -6.4, "upper_mark_eV": -1.3}, "In 5s": {"electrons_per_atom": 1.1, "centre_eV": -6.45, "lower_mark_eV": -9.5, "upper_mark_eV": -2.3}, "In 5p": {"electrons_per_atom": 2.0, "centre_eV": -4.42, "lower_mark_eV": -9.2, "upper_mark_eV": -1.1}, "B 2p": {"electrons_per_atom": 2.3, "centre_eV": -5.29, "lower_mark_eV": -8.0, "upper_mark_eV": -2.6}}, "states_at_the_fermi_level_per_eV_per_atom": 0.29, "mean_states_per_eV_per_atom_in_ranges_from_the_fermi_level": {"−1.5 to 0 eV": 0.41, "−0.3 to 0 eV": 0.32, "0 to 0.3 eV": 0.3, "0 to 1.5 eV": 0.29}, "shares_at_the_fermi_level_percent": {"Ir 5d": 50, "In 5p": 24, "In 5s": 10, "B 2p": 5, "the rest": 10}, "states_at_the_fermi_level_per_eV_per_atom_of_its_element": {"Ir 5d": 0.37, "In 5s": 0.072, "In 5p": 0.17, "B 2p": 0.077}}, "ground_state": {"method": "r²SCAN", "program": "our DFT code", "energy_above_hull_meV_per_atom": 0, "magnetic_order": "none"}, "notes_on_the_results": {"notes": ["Within 1.5 eV of the Fermi level the density of states, per eV and atom and averaged over about 0.1 eV, is highest (0.59) at −1.15 eV. Within 1.5 eV of the Fermi level it is lowest (0.22) at +0.65 eV."]}, "run_times": {"this_property": ["Our DFT code, r²SCAN single point with density of states (5 atoms, 12×12×12 k-mesh, 23×23×23 k-mesh for the density of states): 24 s on 16 vCPUs (AMD EPYC)."]}}